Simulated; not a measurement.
{"title": "Cl dissolved in NbSi₂, between its sites and at its vacancies", "series": ["Cl in silicides, at vacancies", "Cl in silicides, between the sites", "Light impurities in NbSi₂, at Nb vacancies", "Light impurities in NbSi₂, at Si vacancies", "Light impurities in NbSi₂, between the sites"], "method": "Plane-wave PAW DFT in VASP 6.6.1, in a neutral periodic cell of the ideal crystal, of fixed size, with no spin–orbit coupling. The supercells have no spin, though PBEsol tested the guest's main structures for a moment. The learned potentials PET-OMat-S 1.0 and PET-MAD-S 1.6 proposed structures and shaped the optimiser's steps, and give none of the values. r²SCAN relaxed them with quicker settings: a coarse 2×2×2 k-mesh, a smearing of 0.2 eV, a cutoff of 400 eV, and softer PAW datasets, some with fewer semicore shells. Those also gave the guest's force constants, by central differences with the host held still. Its final energies are single points at 500 eV, with the recommended or harder datasets, on a 5×4×4 mesh in the coarse mesh's density (Harris's energy), extrapolated from a smearing of 0.1 eV to none. For those each structure was given any symmetry that it had within 0.1 Å, and stretched to those datasets' lattice, which was relaxed at 800 eV. r²SCAN+rVV10, PBEsol and RPBE gave single points at those structures on the coarse mesh, stretched to each one's own lattice (for r²SCAN+rVV10 only to first order, by the pressure), and take r²SCAN's correction for the mesh and its force constants. Each relaxed its own gases and elements.", "search": "Each potential relaxed the guest from starts all over the crystal and within 2.8 Å of each vacancy, and shook the lowest forms. Forms with a neighbour of another element in the vacancy, and the guest at that neighbour's site, were also sought. r²SCAN screened the unlike low ones by single points, and relaxed the likeliest. A lower form can be missed, and the guest meets no other defect or guest. Twenty random cases were searched again, harder and from another seed but with the same potentials. They gave no lower interstitial, and one trap that was 0.04 eV lower. ", "definitions": "A solution energy is that of putting one guest atom in the crystal, in the lowest form found, and is positive where that costs energy. It's static unless it has the zero-point energies, of the guest and the gas alone. At a vacancy the guest may take the empty site or lie beside it, and the removed atom joins its own pure element (body-centred cubic Nb; diamond-cubic Si), so those energies are lower in a crystal that is poor in that element, and the sites are not for one equilibrium. A binding energy is that gained when an interstitial guest meets a vacancy that is already there. A solubility is the guests per host atom in equilibrium with 1 bar of each named gas, for an ideal gas and guests that don't meet. Above about −2 it only says how far the guest's activity must fall for the solution to be dilute, and any compound that the guest forms with the host would cap it. Values at a temperature count the guest's own harmonic vibrations and its equivalent places, but not the host's vibrations, expansion, melting or changes of phase, which can be worth a decade or two. A relaxation volume is the defect's swelling of the crystal at a fixed shape: the rise in the cell's pressure times its volume, over the bulk modulus for an even scaling of the perfect crystal. A free crystal's can differ much where the crystal is anisotropic or its atoms shift under pressure, and a small one even in sign. The strain energy is roughly what the even swelling would release, and hasn't been taken off.", "known_errors": "We found no sound measurement for this sort of guest and host, so these values are unchecked. In tests, a still finer mesh moved solution and binding energies by up to 0.07 eV (6%) in eight cases, harder datasets at 600 eV by up to 0.04 eV (1%) in six, and a self-consistent density moved five solution energies by up to 0.03 eV (1%). Seventeen metals' vacancies were within 3% of a second program's. The fine mesh's own correction can be 0.6 eV (20 to 60%), so the other methods, which borrow it, aren't wholly independent. The cell's size wasn't tested. Relaxation volumes come from the coarse mesh, and were up to 12% off for five interstitials, and probably about 20% for copper's vacancy, though one doubtful test gave 50%.", "doubts": ["Some of these results are doubtful; see the notes after them."], "host": {"name": "NbSi₂", "structure": "CrSi₂ type", "space_group": "P6_222 (180)", "r²SCAN lattice constants, Å": [4.794, 4.794, 6.579], "r²SCAN bulk modulus, under a uniform stretch with no relaxation, GPa": 185, "supercell": "162 sites, about 13 Å or more from their images", "formation energy, eV per atom": {"r²SCAN": -0.53, "r²SCAN+rVV10": -0.56, "PBEsol": -0.66, "RPBE": -0.53}, "r²SCAN mean Bader charges, e": {"Nb": 0.88, "Si": -0.44}}, "forms": {"as an interstitial": {"solution energy, eV": {"from Cl₂ gas": {"static": {"r²SCAN": 5.39, "r²SCAN+rVV10": 5.27, "PBEsol": 5.37, "RPBE": 5.75}, "with zero-point energies": {"r²SCAN": 5.41, "r²SCAN+rVV10": 5.3, "PBEsol": 5.39, "RPBE": 5.77}}, "from HCl, leaving H₂": {"static": {"r²SCAN": 6.36, "r²SCAN+rVV10": 6.24, "PBEsol": 6.3, "RPBE": 6.66}, "with zero-point energies": {"r²SCAN": 6.36, "r²SCAN+rVV10": 6.23, "PBEsol": 6.3, "RPBE": 6.65}}}, "agreement": "r²SCAN, r²SCAN+rVV10, PBEsol and RPBE put the static solution energy from Cl₂ gas from 5.27 to 5.75 eV, a spread of 9% of r²SCAN's value.", "log₁₀ of the solubility in this form": {"under Cl₂": {"100 °C": {"r²SCAN": -77.4, "r²SCAN+rVV10": -75.9, "PBEsol": -77.2, "RPBE": -82.3}, "400 °C": {"r²SCAN": -44.8, "r²SCAN+rVV10": -44.0, "PBEsol": -44.7, "RPBE": -47.5}, "800 °C": {"r²SCAN": -29.6, "r²SCAN+rVV10": -29.1, "PBEsol": -29.5, "RPBE": -31.3}}, "under HCl and H₂": {"100 °C": {"r²SCAN": -90.7, "r²SCAN+rVV10": -89.1, "PBEsol": -89.9, "RPBE": -94.8}, "400 °C": {"r²SCAN": -52.4, "r²SCAN+rVV10": -51.5, "PBEsol": -51.9, "RPBE": -54.6}, "800 °C": {"r²SCAN": -34.5, "r²SCAN+rVV10": -33.9, "PBEsol": -34.2, "RPBE": -35.9}}}, "r²SCAN's lowest form": {"form": "The guest is on a site of Si, 0.03 Å from its centre. Site with no atom of its own within 0.7 Å: Si (2.8 Å from the guest). An atom of Si (3.0 Å from the guest) lies off the sites, or shares one. An atom of Si (3.8 Å from the guest) lies off the sites, or shares one.", "guest's nearest atoms' distances, Å": {"Nb": [2.61, 2.62, 2.74, 2.75, 2.91], "Si": [2.81, 2.83, 2.84, 2.95, 3.04, 3.19, 3.19, 3.39]}, "guest's Bader charge, e": -0.75, "guest's Bader volume, Å³": 16.5, "quanta of the guest's vibrations, meV": [24, 27, 32], "relaxation volume, Å³": 21.7, "strain energy of the fixed cell, eV": 0.11, "atoms around the guest (x y z from it, Å)": "Nb 0.06 1.35 -2.24; Nb 1.26 -0.74 2.17; Nb 0.05 -2.74 -0.02; Nb -2.39 1.36 -0.02; Si -1.30 0.72 2.39; Si -0.01 -1.50 -2.40; Si -2.45 -1.44 -0.01; Nb 2.55 1.41 -0.03; Si 2.61 -1.37 -0.01; Si -0.47 2.98 -0.37; Si -2.29 -0.05 -2.21; Si -1.15 -2.02 2.18; Si 2.56 -0.04 -2.22; Si 1.62 1.74 2.51"}}, "at the Nb vacancy": {"lone vacancy's formation energy, eV": {"r²SCAN": 3.98, "r²SCAN+rVV10": 4.06, "PBEsol": 3.86, "RPBE": 3.6}, "solution energy, with the making of the vacancy, eV": {"from Cl₂ gas": {"static": {"r²SCAN": 5.88, "r²SCAN+rVV10": 5.76, "PBEsol": 5.35, "RPBE": 5.81}, "with zero-point energies": {"r²SCAN": 5.91, "r²SCAN+rVV10": 5.78, "PBEsol": 5.38, "RPBE": 5.84}}, "from HCl, leaving H₂": {"static": {"r²SCAN": 6.86, "r²SCAN+rVV10": 6.72, "PBEsol": 6.28, "RPBE": 6.72}, "with zero-point energies": {"r²SCAN": 6.86, "r²SCAN+rVV10": 6.72, "PBEsol": 6.28, "RPBE": 6.72}}}, "binding energy, eV": {"static": {"r²SCAN": 3.48, "r²SCAN+rVV10": 3.58, "PBEsol": 3.88, "RPBE": 3.54}, "with zero-point energies": {"r²SCAN": 3.48, "r²SCAN+rVV10": 3.58, "PBEsol": 3.87, "RPBE": 3.53}}, "agreement": "r²SCAN, r²SCAN+rVV10, PBEsol and RPBE put the static binding energy from 3.48 to 3.88 eV, a spread of 11% of r²SCAN's value.", "log₁₀ of the vacancies per host atom that would trap half of the guests": {"100 °C": {"r²SCAN": -47.4, "r²SCAN+rVV10": -48.7, "PBEsol": -52.7, "RPBE": -48.1}, "400 °C": {"r²SCAN": -26.4, "r²SCAN+rVV10": -27.1, "PBEsol": -29.4, "RPBE": -26.8}, "800 °C": {"r²SCAN": -16.7, "r²SCAN+rVV10": -17.1, "PBEsol": -18.5, "RPBE": -16.9}}, "in r²SCAN": {"form": "The guest lies 0.99 Å from the nearest site, which is one of Nb. Site with no atom of its own within 0.7 Å: Nb (1.0 Å from the guest).", "guest's nearest atoms' distances, Å": {"Si": [2.25, 2.45, 2.54, 2.57, 2.82], "Nb": [2.58]}, "guest's Bader charge, e": -0.89, "guest's Bader volume, Å³": 16.6, "quanta of the guest's vibrations, meV": [27, 30, 36], "relaxation volume, Å³": 7.9, "strain energy of the fixed cell, eV": 0.02, "atoms around the guest (x y z from it, Å)": "Si -1.90 -1.21 0.06; Si -0.25 1.14 -2.15; Si -0.23 -0.23 2.52; Si -1.67 1.93 0.28; Nb -0.27 -1.64 -1.98; Si 0.95 -2.65 0.22; Si 2.12 -0.23 -2.06; Si 2.01 1.02 2.31; Si 0.88 3.23 0.18; Si 3.23 -0.90 0.19; Si -2.64 -0.22 -2.06; Nb -0.31 2.49 2.42"}}, "at the Si vacancy": {"lone vacancy's formation energy, eV": {"r²SCAN": 2.42, "r²SCAN+rVV10": 2.56, "PBEsol": 2.78, "RPBE": 2.31}, "solution energy, with the making of the vacancy, eV": {"from Cl₂ gas": {"static": {"r²SCAN": 2.26, "r²SCAN+rVV10": 2.12, "PBEsol": 2.23, "RPBE": 2.69}, "with zero-point energies": {"r²SCAN": 2.29, "r²SCAN+rVV10": 2.15, "PBEsol": 2.25, "RPBE": 2.72}}, "from HCl, leaving H₂": {"static": {"r²SCAN": 3.23, "r²SCAN+rVV10": 3.09, "PBEsol": 3.16, "RPBE": 3.6}, "with zero-point energies": {"r²SCAN": 3.23, "r²SCAN+rVV10": 3.08, "PBEsol": 3.16, "RPBE": 3.6}}}, "binding energy, eV": {"static": {"r²SCAN": 5.55, "r²SCAN+rVV10": 5.71, "PBEsol": 5.93, "RPBE": 5.37}, "with zero-point energies": {"r²SCAN": 5.55, "r²SCAN+rVV10": 5.71, "PBEsol": 5.92, "RPBE": 5.36}}, "agreement": "r²SCAN, r²SCAN+rVV10, PBEsol and RPBE put the static binding energy from 5.37 to 5.93 eV, a spread of 10% of r²SCAN's value.", "log₁₀ of the vacancies per host atom that would trap half of the guests": {"100 °C": {"r²SCAN": -74.7, "r²SCAN+rVV10": -76.9, "PBEsol": -79.8, "RPBE": -72.3}, "400 °C": {"r²SCAN": -41.3, "r²SCAN+rVV10": -42.5, "PBEsol": -44.1, "RPBE": -39.9}, "800 °C": {"r²SCAN": -25.8, "r²SCAN+rVV10": -26.6, "PBEsol": -27.6, "RPBE": -25.0}}, "in r²SCAN": {"form": "The guest is on a site of Si, 0.07 Å from its centre.", "guest's nearest atoms' distances, Å": {"Nb": [2.59, 2.59, 2.68, 2.68, 2.98], "Si": [2.77, 2.79, 2.79, 2.96, 2.96, 3.14, 3.14]}, "guest's Bader charge, e": -0.77, "guest's Bader volume, Å³": 15.9, "quanta of the guest's vibrations, meV": [27, 30, 34], "relaxation volume, Å³": 3.2, "strain energy of the fixed cell, eV": 0.0, "atoms around the guest (x y z from it, Å)": "Nb 1.30 -0.61 2.15; Nb 0.12 1.43 -2.15; Nb -2.26 1.44 0.00; Nb 0.11 -2.68 0.00; Si -2.40 -1.38 0.00; Si -1.22 0.77 2.39; Si 0.06 -1.44 -2.39; Si 0.22 2.96 0.00; Si 2.67 -1.29 0.00; Nb 2.58 1.49 0.00; Si -2.24 0.03 -2.20; Si -1.09 -1.96 2.20; Si 2.60 0.04 -2.20; Si 1.34 2.23 2.20"}}}, "notes_on_the_results": {"doubts": ["In the lowest interstitial at least one of the host's atoms has left its own site, which may take a high barrier. The values assume that such an atom stays near, though it may go off altogether and leave the guest with a vacancy."]}, "run_times": ["a perfect crystal, relaxed in r²SCAN in VASP, 4 runs (1 to 9 atoms): 56 to 686 s each on 32 vCPUs (AMD EPYC, Intel Xeon).", "a perfect crystal, relaxed in PBEsol in VASP, 3 runs (1 to 9 atoms): 35 to 513 s each on 32 vCPUs (AMD EPYC).", "a perfect crystal, relaxed in RPBE in VASP, 3 runs (1 to 9 atoms): 33 to 371 s each on 32 vCPUs (AMD EPYC, Intel Xeon).", "a perfect crystal, relaxed in r²SCAN+rVV10 in VASP, 3 runs (1 to 9 atoms): 77 to 641 s each on 32 vCPUs (AMD EPYC).", "a reference gas, relaxed in r²SCAN in VASP, with its vibrations, 3 runs (2 atoms): 197 to 272 s each on 16 vCPUs (AMD EPYC).", "a reference gas, relaxed in PBEsol in VASP, with its vibrations, 3 runs (2 atoms): 118 to 195 s each on 16 vCPUs (AMD EPYC).", "a reference gas, relaxed in RPBE in VASP, with its vibrations, 3 runs (2 atoms): 90 to 118 s each on 16 vCPUs (AMD EPYC).", "a reference gas, relaxed in r²SCAN+rVV10 in VASP, with its vibrations, 3 runs (2 atoms): 550 to 918 s each on 16 vCPUs (AMD EPYC).", "single points in r²SCAN and r²SCAN+rVV10 in VASP, with Bader charges by critic2, and r²SCAN's levels on the fine mesh, 12 runs (161 to 163 atoms): 4,396 to 17,531 s each on 32 vCPUs (AMD EPYC, Intel Xeon).", "a PBEsol single point in VASP, on the coarse mesh, 12 runs (161 to 163 atoms): 1,124 to 1,943 s each on 16 vCPUs (AMD EPYC, Intel Xeon).", "a RPBE single point in VASP, on the coarse mesh, 12 runs (161 to 163 atoms): 1,208 to 3,138 s each on 16 vCPUs (AMD EPYC, Intel Xeon).", "a search for forms and paths with the learned potential PET-OMat-S 1.0, which only proposes structures (163 atoms): 1,249 s on 8 vCPUs (Intel Xeon).", "a search for forms and paths with the learned potential PET-MAD-S 1.6, which only proposes structures (163 atoms): 2,138 s on 8 vCPUs (AMD EPYC).", "the choice of the next runs, with any further paths from the learned potential PET-OMat-S 1.0, 22 runs: 2 to 327 s each on 4 vCPUs (AMD EPYC, Intel Xeon).", "a r²SCAN single point in VASP, to screen a proposed structure, 134 runs (161 to 163 atoms): 888 to 5,121 s each on 16 vCPUs (AMD EPYC, Intel Xeon).", "a r²SCAN relaxation in VASP, with the guest's force constants, 14 runs (162 to 163 atoms): 2,385 to 13,275 s each on 32 vCPUs (AMD EPYC, Intel Xeon).", "a r²SCAN search for a saddle in VASP, with the guest's force constants and a descent to its ends, 19 runs (163 atoms): 3,509 to 25,901 s each on 32 vCPUs (AMD EPYC, Intel Xeon).", "a r²SCAN search for a saddle in VASP, from an elastic band, with the guest's force constants and a descent to its ends, 2 runs (163 atoms): 8,441 to 13,760 s each on 32 vCPUs (AMD EPYC, Intel Xeon).", "PBEsol single points in VASP, with and without spin, 4 runs (162 to 163 atoms): 3,079 to 4,988 s each on 16 vCPUs (AMD EPYC, Intel Xeon).", "a search for single sites' forms with the learned potential PET-MAD-S 1.6, which only proposes structures, 2 runs (161 atoms): 703 to 851 s each on 4 vCPUs (AMD EPYC).", "a search for single sites' forms with the learned potential PET-OMat-S 1.0, which only proposes structures, 2 runs (161 atoms): 468 to 599 s each on 4 vCPUs (AMD EPYC).", "a r²SCAN relaxation in VASP, 2 runs (161 atoms): 1,862 to 2,012 s each on 32 vCPUs (AMD EPYC).", "a search for the guest's forms at a vacancy with the learned potential PET-OMat-S 1.0, which only proposes structures, 4 runs (162 atoms): 154 to 227 s each on 8 vCPUs (AMD EPYC, Intel Xeon).", "a search for the guest's forms at a vacancy with the learned potential PET-MAD-S 1.6, which only proposes structures, 2 runs (162 atoms): 272 to 337 s each on 8 vCPUs (AMD EPYC)."]}